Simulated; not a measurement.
{"series": "Local modes of N_As–v_As in zinc-blende GaAs, by charge", "what_changes": "the charge", "about": "These values are gathered from the members' own records, and the series may have further members that aren't given here. A pair of members is compared in the methods that have both. The methods disagree on it if two put it in opposite orders, each by more than any stated margin, and it's otherwise too close to tell if one is within that margin. Signs are counted likewise. A percentage is null where the mean size is within the margin. Agreement between methods doesn't show that they're right.", "quantities": [{"quantity": "the harmonic wavenumber of the highest local vibrational mode of the defect's light atoms and their neighbours, in cm⁻¹", "methods_and_checks": ["Plane-wave PAW DFT in VASP, by finite displacements, in cells of 64 to 224 sites. Each method relaxes the defect itself, on one fixed lattice. A mode counts as local only outside the host's phonon bands, so a defect with none may still vibrate faster than one whose mode lies in a gap between them. Another method's value is for the mode that is highest in r²SCAN, though it may not be that method's own highest. It's r²SCAN's value times their ratio, which may be from a smaller cell or fewer k-points. A small v is a vacancy. For modes of heavier atoms, r²SCAN passed a check against 45 measured lines in semiconductors, with none in an oxide. It found no mode for one. Its harmonic values of the rest were 2.0% off on average and 9% at worst, and its changes between defects in one host were 8% off, with the right sign in 269 of the 270 that were over 3%. HSE06 was about 2% off, and PBEsol and RPBE 3 to 4% too low."], "members": [{"member": "-1", "note": "In r²SCAN it lies 65% above the host's phonon bands. The light atom with the largest share is N (94%), which is nearest to Ga at 2.05 Å and Ga at 2.06 Å.", "r²SCAN": 471.0, "HSE06": 478.0, "PBEsol": 454.0, "RPBE": 457.0}, {"member": "+1", "note": "In r²SCAN it lies 83% above the host's phonon bands. The light atom with the largest share is N (92%), which is nearest to Ga at 1.98 Å and Ga at 2.10 Å.", "r²SCAN": 522.0, "HSE06": 530.0, "PBEsol": 504.0, "RPBE": 503.0}, {"member": "+3", "note": "In r²SCAN it lies 87% above the host's phonon bands. The light atom with the largest share is N (92%), which is nearest to Ga at 1.97 Å and Ga at 2.09 Å.", "r²SCAN": 534.0, "HSE06": 543.0, "PBEsol": 520.0, "RPBE": 520.0}], "agreement": {"margin": 10.0, "all methods": {"on_each_member's_sign": {"agree": 3, "disagree": 0}, "on_each_pair's_order": {"agree": 3, "disagree": 0}}, "HSE06 against r²SCAN": {"on_each_member's_sign": {"agree": 3, "disagree": 0}, "on_each_pair's_order": {"agree": 3, "disagree": 0}, "mean_difference": 8.0, "mean_absolute_difference_as_percent_of_the_mean_size": 1.6, "mean_absolute_difference_in_changes_between_members_as_percent_of_their_mean_size": 3.2}, "PBEsol against r²SCAN": {"on_each_member's_sign": {"agree": 3, "disagree": 0}, "on_each_pair's_order": {"agree": 3, "disagree": 0}, "mean_difference": -16.3, "mean_absolute_difference_as_percent_of_the_mean_size": 3.2, "mean_absolute_difference_in_changes_between_members_as_percent_of_their_mean_size": 6.3}, "RPBE against r²SCAN": {"on_each_member's_sign": {"agree": 3, "disagree": 0}, "on_each_pair's_order": {"agree": 3, "disagree": 0}, "mean_difference": -15.7, "mean_absolute_difference_as_percent_of_the_mean_size": 3.1, "mean_absolute_difference_in_changes_between_members_as_percent_of_their_mean_size": 7.9}}}]}